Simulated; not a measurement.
{"subject": "Diffusion of O as an interstitial along the coincidence interface of Si-terminated NiSi2(111) with N-terminated TiN(111)", "series": ["Interstitials diffusing along the coincidence interface of Si-terminated NiSi2(111) with N-terminated TiN(111), in which the moving element changes", "Diffusion of O as an interstitial along interfaces of NiSi2 (fluorite), in which the liner or cap changes"], "method": "Plane-wave PAW r²SCAN, at a cutoff of 540 eV, with no spin–orbit coupling, zero-point energy, tunnelling or entropy. The periodic cell has 192 sites and one defect, 10.1 Å from its images. Its size is fixed, as are the atoms at its second interface, 16.2 Å away through the NiSi2 and 8.7 Å on the other side. The perfect crystal's cell has 96 sites, and meshes that are about as dense. A learned potential proposed the defect's forms and the hops between them, some of several atoms at once, from 4.5 Å into the NiSi2, where heights are negative, to 1.0 Å beyond the interface. The guest wasn't tried on the sites of the TiN or inside that, where it may lie lower. An optimiser of ours then relaxed on r²SCAN's forces the forms that might be lowest, and the forms and saddles of the lowest routes, aiming at 0.03 eV/Å, on 4 k-points and with a Gaussian smearing of 0.25 eV. Those runs had no spin. For some lesser hop it found only a path that stays under the route's top, and no saddle. Hops in which atoms pass from site to site in a ring round the cell, or that take an antisite about half its width from the rest of the defect, were left out. Each relaxed hop was traced from end to end, in steps that move no atom by more than about 1 Å, so a short one may have no points but its ends and its top. No frequencies were calculated. Each energy is a single point on 27 k-points, with a search for lower electronic states, extrapolated from a smearing of 0.15 eV. There the program solves a few k-points and interpolates to the rest, and the search's trials take a coarser mesh. The other methods are such single points on r²SCAN's deciding structures, on 27 k-points, scaled to their own volume of NiSi2: PBEsol (510 eV, lengths × 1.0007) and RPBE (510 eV, lengths × 1.0174). Lengths, charges and moments are r²SCAN's. A route is a chain of hops that carries O on without end, at least partly along the named direction, and its migration barrier is its highest point over that defect's lowest form. Each migration barrier counts from the lowest state in its own cell, so where the interface binds the mover it can have a higher one than the crystal and still carry more.", "known_errors": "In random cases without a gap, a second search, twice as hard and on another potential, changed the easiest direction's value by 0.03 eV on average (2% of the mean value), and by over 0.1 eV in 4 of 32, and the other direction's by 0.02 eV on average (1% of the mean value), and by over 0.1 eV in 3 of 32. In tests, mostly of metals' grain boundaries, a new search in a cell of about twice the area changed the easiest direction's value by 0.15 eV on average (8% of the mean value), and by over 0.1 eV in 7 of 12, and the other direction's by 0.13 eV on average (6% of the mean value), and by over 0.1 eV in 3 of 11. One ordered boundary or interface at 0 K isn't a real one, which is more disordered and has many routes. ", "lab_check": "This sort missed its lab check, of activation energies along wires' interfaces. Differences between liners or caps were off by 0.39 eV, or 128% of their measured size. Real liners and caps are often amorphous, and ours are crystals.", "clean_interface": {"method": "r²SCAN", "surface_cells_of_wire_and_partner": [7, 12], "angle_between_their_shortest_lattice_vectors_deg": 10.9, "wire_strain_percent": 0, "partner_principal_strains_percent": [-2.8, -2.8], "wire_thickness_A": 16.2, "partner_thickness_A": 8.8, "wire_atoms_in_a_full_layer": 21, "wire_atoms_added_at_the_interface": 3, "wires_outer_layers": [{"atoms": 24, "spacing_from_the_partners_first_layer_A": 2.59}], "pairs_across_the_interface": {"Ni-N": {"shortest_A": 3.07}, "Ni-Ti": {"shortest_A": 3.98}, "Si-N": {"shortest_A": 1.75, "within_2.18_A": {"pairs_per_nm2": 18.2, "mean_A": 1.8}}, "Si-Ti": {"shortest_A": 2.71, "within_3.25_A": {"pairs_per_nm2": 17.1, "mean_A": 2.85}}}, "a_layer_of_the_wire": "It has 3 planes, over which its values are means. The outermost plane is 1.34 Å from the partner's first layer.", "work_of_parting_one_layer_within_the_wire_J_m2": 2.46, "doubts": ["Some of these results are doubtful; see the notes after them."], "found_by": "learned potentials' searches over translations and the number of the wire's formula units, with the lowest forms relaxed in r²SCAN. The orientation and termination were chosen, and the interface was kept sharp.", "antisites": "The clean interface already has Si on a site of the crystal's Ni (1.7 Å from the plane) and Ni on a site of the crystal's Si (4.1 Å from the plane). Sites here are named by their atoms in the clean cell. So a guest or vacancy in such an atom's place is really on the other sublattice, and its binding includes that antisite's removal, while the other element in its place restores the crystal's order.", "notes_on_the_results": {"doubts": ["At this strain the bare N-terminated face is metastable. "]}}, "doubts": ["Some of these results are doubtful; see the notes after them."], "in_the_perfect_crystal": [{"defect": "O as an interstitial", "searched": {"PET-MAD": {"starts": 23, "forms": 2, "paths": 24}, "r²SCAN": {"forms": 1, "paths": 3}}, "forms": [{"form": "A", "O": {"neighbours_A": {"Si": [1.67, 1.67], "Ni": [1.9]}, "next_atom_beyond_those_A": 2.6, "Voronoi_volume_A3": 11.4, "Bader_charge_e": -1.66}, "over_the_lowest_form_eV": {"r²SCAN": 0.0}}], "main_hops": [{"hop": 1, "between_forms": ["A", "A"], "atoms_that_move_A": [["Si", 0.81], ["Si", 0.81]], "Si_at_the_top": {"neighbours_A": {"O": [1.63]}, "next_atom_beyond_those_A": 2.22, "Voronoi_volume_A3": 11.8, "Bader_charge_e": 1.18}, "top_over_its_two_ends_eV": {"r²SCAN": [0.53, 0.53]}, "top_over_the_lowest_form_eV": {"r²SCAN": 0.53}}, {"hop": 2, "between_forms": ["A", "A"], "atoms_that_move_A": [["O", 1.56]], "O_at_the_top": {"neighbours_A": {"Si": [1.69, 1.96, 1.97], "Ni": [1.99]}, "next_atom_beyond_those_A": 2.67, "Voronoi_volume_A3": 10.3, "Bader_charge_e": -1.67}, "top_over_its_two_ends_eV": {"r²SCAN": [0.96, 0.96]}, "top_over_the_lowest_form_eV": {"r²SCAN": 0.96}}], "lowest_route_in_any_direction": {"hops_in_a_repeat": 5, "repeat_A": 3.8, "highest_hop": 2, "migration_barrier_eV": {"r²SCAN": 0.96, "PBEsol": 0.74, "RPBE": 0.84}}}], "at_the_interface": [{"defect": "O as an interstitial", "searched": {"PET-MAD": {"starts": 224, "forms": 119, "paths": 564}, "r²SCAN": {"forms": 30, "paths": 21, "further_tops_looked_at": 26}}, "forms": [{"form": "A", "O": {"height_A": -1.56, "neighbours_A": {"Si": [1.68, 1.73, 1.85]}, "next_atom_beyond_those_A": 2.7, "Voronoi_volume_A3": 11.3}, "atoms_between_sites": ["O", "Si"], "over_the_lowest_form_eV": {"r²SCAN": 0.0}}, {"form": "B", "O": {"height_A": -1.12, "neighbours_A": {"Si": [1.6, 1.64]}, "next_atom_beyond_those_A": 2.58, "Voronoi_volume_A3": 11.9, "Bader_charge_e": -1.7}, "over_the_lowest_form_eV": {"r²SCAN": 0.09}}, {"form": "C", "O": {"height_A": -1.59, "neighbours_A": {"Si": [1.75, 1.8, 1.85]}, "next_atom_beyond_those_A": 2.68, "Voronoi_volume_A3": 12.4, "Bader_charge_e": -1.75}, "atoms_between_sites": ["Ni", "O", "Si"], "host_atoms_well_off_their_sites": 2, "over_the_lowest_form_eV": {"r²SCAN": 0.61}}, {"form": "D", "O": {"height_A": -1.82, "neighbours_A": {"Si": [1.7, 1.71], "Ni": [1.94]}, "next_atom_beyond_those_A": 2.75, "Voronoi_volume_A3": 12.0, "Bader_charge_e": -1.66}, "atoms_between_sites": ["Ni", "O"], "host_atoms_well_off_their_sites": 1, "over_the_lowest_form_eV": {"r²SCAN": 0.69}}, {"form": "E", "O": {"height_A": -1.69, "neighbours_A": {"Si": [1.71, 1.71], "Ni": [1.91]}, "next_atom_beyond_those_A": 2.47, "Voronoi_volume_A3": 11.2, "Bader_charge_e": -1.63}, "over_the_lowest_form_eV": {"r²SCAN": 0.75}}, {"form": "F", "O": {"height_A": -1.07, "neighbours_A": {"Si": [1.71, 1.76], "Ni": [1.89]}, "next_atom_beyond_those_A": 2.41, "Voronoi_volume_A3": 10.7, "Bader_charge_e": -1.6}, "over_the_lowest_form_eV": {"r²SCAN": 1.19}}, {"form": "G", "O": {"height_A": -1.68, "neighbours_A": {"Si": [1.69, 1.75], "Ni": [1.86]}, "next_atom_beyond_those_A": 2.51, "Voronoi_volume_A3": 11.3, "Bader_charge_e": -1.62}, "over_the_lowest_form_eV": {"r²SCAN": 1.33}}, {"form": "H", "O": {"height_A": -1.77, "neighbours_A": {"Si": [1.69, 1.75], "Ni": [2.05, 2.22]}, "next_atom_beyond_those_A": 2.63, "Voronoi_volume_A3": 11.5, "Bader_charge_e": -1.62}, "atoms_between_sites": ["O", "Si"], "host_atoms_well_off_their_sites": 1, "over_the_lowest_form_eV": {"r²SCAN": 1.39}}], "main_hops": [{"hop": 1, "between_forms": ["F", "G"], "atoms_that_move_A": [["O", 0.88]], "O_at_the_top": {"height_A": -1.39, "neighbours_A": {"Si": [1.73, 1.94, 1.99], "Ni": [1.88]}, "next_atom_beyond_those_A": 2.56, "Voronoi_volume_A3": 10.5, "Bader_charge_e": -1.63}, "top_over_its_two_ends_eV": {"r²SCAN": [0.32, 0.18]}, "top_over_the_lowest_form_eV": {"r²SCAN": 1.51}}, {"hop": 2, "between_forms": ["C", "H"], "atoms_that_move_A": [["Ni", 1.65], ["O", 0.96]], "O_at_the_top": {"height_A": -1.66, "neighbours_A": {"Si": [1.7, 1.74], "Ni": [1.93]}, "next_atom_beyond_those_A": 2.47, "Voronoi_volume_A3": 11.3, "Bader_charge_e": -1.64}, "top_over_its_two_ends_eV": {"r²SCAN": [0.9, 0.12]}, "top_over_the_lowest_form_eV": {"r²SCAN": 1.51}}, {"hop": 3, "between_forms": ["E", "D"], "atoms_that_move_A": [["O", 2.19], ["Ni", 0.84]], "O_at_the_top": {"height_A": -1.62, "neighbours_A": {"Si": [1.67, 1.71], "Ni": [2.03]}, "next_atom_beyond_those_A": 2.57, "Voronoi_volume_A3": 11.3, "Bader_charge_e": -1.63}, "top_over_its_two_ends_eV": {"r²SCAN": [0.91, 0.98]}, "top_over_the_lowest_form_eV": {"r²SCAN": 1.66}}, {"hop": 4, "between_forms": ["H", "G"], "atoms_that_move_A": [["O", 2.01], ["Si", 0.93]], "O_at_the_top": {"height_A": -1.66, "neighbours_A": {"Si": [1.76, 1.76], "Ni": [1.88]}, "next_atom_beyond_those_A": 2.29, "Voronoi_volume_A3": 10.7, "Bader_charge_e": -1.65}, "top_over_its_two_ends_eV": {"r²SCAN": [0.37, 0.43]}, "top_over_the_lowest_form_eV": {"r²SCAN": 1.76}}], "lowest_route_along_[-101]": {"hops_in_a_repeat": 16, "repeat_A": {"[-101]": 1.9, "[1-21]": 9.89}, "highest_hop": 4, "migration_barrier_eV": {"r²SCAN": 1.76, "PBEsol": 1.68, "RPBE": 1.44}}, "lowest_route_along_[1-21]": {"hops_in_a_repeat": 16, "repeat_A": {"[-101]": 1.9, "[1-21]": 9.89}, "highest_hop": 4, "migration_barrier_eV": {"r²SCAN": 1.76, "PBEsol": 1.68, "RPBE": 1.44}}}], "result": {"in the perfect crystal": {"migration_barrier_eV": {"r²SCAN": 0.96, "PBEsol": 0.74, "RPBE": 0.84}}, "along [-101]": {"migration_barrier_eV": {"r²SCAN": 1.76, "PBEsol": 1.68, "RPBE": 1.44}}, "along [1-21]": {"migration_barrier_eV": {"r²SCAN": 1.76, "PBEsol": 1.68, "RPBE": 1.44}}, "segregation_energy_eV_negative_if_bound": {"r²SCAN": -1.76, "PBEsol": -1.84, "RPBE": -1.65}, "easiest_top_over_the_lowest_state_in_the_perfect_crystal_eV": {"r²SCAN": 0.0, "PBEsol": -0.16, "RPBE": -0.21}, "easiest_direction_less_the_perfect_crystal_eV": {"r²SCAN": 0.8, "PBEsol": 0.94, "RPBE": 0.6}, "agreement": "The methods agree on the sign. In r²SCAN, PBEsol and RPBE the migration barrier is higher along the interface. They span 0.34 eV, or 36% of the largest.", "with_the_segregation_energy_counted": {"about": "That difference plus the segregation energy is the change in the activation energy of the flux that this defect carries, while it's dilute and in equilibrium with the perfect crystal. A strongly bound one soon fills its sites, and then gains less. Another defect may carry more.", "easiest_direction_less_the_perfect_crystal_eV": {"r²SCAN": -0.96, "PBEsol": -0.9, "RPBE": -1.05}, "agreement": "The methods agree on the sign. In r²SCAN, PBEsol and RPBE that flux has a lower activation energy along the interface. They span 0.15 eV, or 14% of the largest."}, "log10_rates": {"about": "The common logarithm of (kT/h) exp(−E/kT), per second, with that migration barrier as E. The prefactor is assumed, and entropies and correlation are left out, so it may be off by a few powers of ten. It's for a defect that is already there.", "at_100_C": {"easiest direction": {"r²SCAN": -10.9, "PBEsol": -9.8, "RPBE": -6.6, "spread": 4.3}, "perfect crystal": {"r²SCAN": -0.1, "PBEsol": 2.9, "RPBE": 1.5, "spread": 3.0}}, "at_400_C": {"easiest direction": {"r²SCAN": -0.0, "PBEsol": 0.6, "RPBE": 2.4, "spread": 2.4}, "perfect crystal": {"r²SCAN": 6.0, "PBEsol": 7.6, "RPBE": 6.9, "spread": 1.6}}}}, "structures": {"of": "O as an interstitial, at the interface, relaxed in r²SCAN", "cell_A": [[9.52, 3.2978, 0.0], [-7.616, 6.5957, 0.0], [-0.0159, -0.3525, 24.9285]], "interface_at_z_A": 12.46, "symbols": "Si Si Si Si Si Si Si Ni Ni Ni Ni Ni Ni Ni Si Si Si Si Si Si Si Ti Ti Ti Ti Ti Ti Ti Ti Ti Ti Ti Ti N N N N N N N N N N N N Si Si Si Si Si Si Si Ni Ni Ni Ni Ni Ni Ni Si Si Si Si Si Si Si Si Si Si Si Si Si Si Ni Ni Ni Ni Ni Ni Ni Si Si Si Si Si Si Si Si Si Si Si Si Si Si Ni Ni Ni Ni Ni Ni Ni Si Si Si Si Si Si Si Si Si Si Si Si Si Si Ni Ni Ni Ni Ni Ni Ni Si Si Si Si Si Si Si N N N N N N N N N N N N Ti Ti Ti Ti Ti Ti Ti Ti Ti Ti Ti Ti N N N N N N N N N N N N Ti Ti Ti Ti Ti Ti Ti Ti Ti Ti Ti Ti N N N N N N N N N N N N Si Ni Si O", "lowest_form_A": [[1.0, 1.16, 21.71], [-1.19, 4.04, 21.7], [-3.01, 7.75, 22.14], [2.37, 4.49, 21.7], [0.58, 7.6, 22.14], [6.54, 4.21, 22.14], [-4.98, 4.33, 21.5], [8.43, 3.16, 22.92], [-3.13, 3.18, 22.68], [-4.91, 6.49, 22.68], [0.74, 3.22, 22.9], [-1.25, 6.49, 22.94], [4.56, 3.31, 22.92], [2.63, 6.59, 22.68], [-1.14, 2.09, 23.43], [-3.08, 5.34, 23.52], [2.66, 2.15, 23.44], [0.7, 5.42, 23.44], [6.45, 2.12, 23.49], [4.48, 5.47, 23.52], [2.72, 8.74, 23.53], [-2.5, 2.22, 19.36], [-6.32, 5.46, 19.35], [0.31, 1.66, 19.23], [-0.45, 4.38, 19.2], [-3.35, 4.91, 19.34], [3.21, 0.94, 19.36], [2.29, 3.66, 19.22], [-1.45, 7.04, 19.39], [5.09, 3.2, 19.42], [4.21, 5.91, 19.36], [1.45, 6.53, 19.36], [8.03, 2.76, 19.42], [-0.89, 2.81, 20.39], [-4.71, 5.87, 20.61], [1.9, 2.04, 20.4], [1.16, 4.83, 20.39], [-1.69, 5.34, 20.52], [4.81, 1.48, 20.46], [3.75, 4.26, 20.56], [0.18, 7.63, 20.46], [6.7, 3.86, 20.46], [-3.79, 3.32, 20.61], [3.06, 7.09, 20.62], [0.1, 0.09, 20.56], [-4.92, 6.85, 0.06], [0.76, 3.57, 0.18], [-1.17, 6.83, 0.21], [4.54, 3.63, 0.2], [2.67, 6.92, 0.06], [8.43, 3.58, 0.19], [-3.08, 3.57, 0.05], [2.71, 9.08, 0.95], [-1.19, 2.49, 0.89], [-3.08, 5.74, 0.96], [2.68, 2.43, 0.9], [0.79, 5.8, 0.89], [6.46, 2.48, 0.9], [4.55, 5.83, 0.96], [0.75, 1.39, 1.66], [-1.14, 4.68, 1.65], [-3.05, 7.95, 1.68], [2.66, 4.66, 1.64], [0.77, 7.98, 1.65], [6.45, 4.69, 1.68], [-4.96, 4.69, 1.75], [-3.08, 5.77, 3.27], [2.67, 2.47, 3.23], [0.77, 5.77, 3.22], [6.47, 2.48, 3.24], [4.58, 5.81, 3.26], [2.67, 9.08, 3.26], [-1.16, 2.48, 3.22], [-4.97, 4.7, 4.09], [0.74, 1.4, 3.98], [-1.14, 4.68, 3.96], [-3.05, 7.97, 4.01], [2.68, 4.67, 3.95], [0.76, 7.96, 3.96], [6.48, 4.69, 4.01], [-5.0, 6.92, 4.83], [0.76, 3.59, 4.76], [-1.14, 6.85, 4.76], [4.59, 3.59, 4.77], [2.65, 6.86, 4.79], [8.38, 3.57, 4.76], [-3.04, 3.59, 4.78], [-1.14, 4.61, 6.36], [-3.08, 8.0, 6.35], [2.7, 4.68, 6.3], [0.74, 7.92, 6.3], [6.57, 4.75, 6.43], [-5.01, 4.73, 6.41], [0.63, 1.46, 6.42], [-3.11, 3.66, 7.04], [-5.03, 6.97, 7.13], [0.82, 3.66, 7.0], [-1.16, 6.84, 7.04], [4.61, 3.6, 7.05], [2.62, 6.84, 7.08], [8.36, 3.45, 7.0], [-3.1, 5.84, 7.86], [2.67, 2.6, 7.93], [0.72, 5.78, 7.94], [6.45, 2.46, 7.85], [4.54, 5.78, 7.85], [2.61, 9.03, 7.89], [-1.38, 2.34, 11.36], [0.6, 3.62, 9.31], [-1.21, 6.94, 9.38], [4.58, 3.65, 9.46], [2.54, 6.74, 9.52], [8.28, 3.6, 9.32], [-2.95, 3.58, 9.33], [-5.28, 7.16, 9.49], [-1.16, 2.43, 8.2], [-3.24, 6.23, 10.06], [2.66, 2.77, 10.22], [0.51, 5.75, 10.22], [6.45, 2.46, 10.11], [4.66, 5.84, 10.12], [2.5, 8.94, 10.18], [-1.54, 5.42, 11.37], [4.56, 1.62, 11.26], [2.32, 3.79, 12.21], [0.5, 7.83, 11.25], [6.38, 4.18, 11.45], [-4.89, 4.78, 10.44], [0.61, 1.49, 12.31], [-4.78, 5.95, 13.28], [-0.79, 2.52, 13.05], [-1.78, 5.39, 13.08], [4.77, 1.59, 13.03], [1.95, 2.22, 13.17], [1.16, 4.78, 13.15], [0.2, 7.68, 13.03], [3.78, 4.45, 13.07], [3.09, 7.12, 13.1], [0.28, -0.04, 13.16], [6.66, 3.8, 13.17], [-3.83, 3.17, 13.27], [-4.93, 4.34, 14.52], [-1.26, 0.97, 14.36], [-2.18, 3.76, 14.26], [-3.1, 6.52, 14.17], [1.74, 0.5, 14.56], [0.68, 3.28, 14.42], [-0.17, 5.98, 14.17], [3.64, 2.64, 14.37], [2.6, 5.47, 14.46], [1.63, 8.17, 14.38], [6.44, 2.08, 14.2], [5.48, 4.82, 14.42], [-3.36, 4.88, 15.58], [0.37, 1.58, 15.6], [-0.57, 4.35, 15.53], [-1.48, 7.06, 15.49], [3.33, 1.02, 15.6], [2.31, 3.77, 15.59], [1.33, 6.56, 15.58], [5.17, 3.18, 15.6], [4.2, 5.96, 15.66], [-6.27, 5.44, 15.66], [7.99, 2.66, 15.57], [-2.47, 2.11, 15.58], [-3.74, 3.2, 16.86], [0.08, -0.07, 16.86], [-0.88, 2.66, 16.8], [-1.81, 5.42, 16.75], [-4.62, 5.96, 16.86], [2.0, 2.13, 16.83], [1.03, 4.91, 16.8], [4.85, 1.56, 16.84], [3.89, 4.33, 16.87], [2.94, 7.11, 16.88], [0.11, 7.64, 16.82], [6.72, 3.76, 16.86], [-2.14, 3.81, 18.04], [1.66, 0.47, 18.06], [0.71, 3.24, 17.99], [-0.2, 6.02, 18.06], [-3.04, 6.52, 18.1], [3.61, 2.62, 18.08], [2.64, 5.42, 18.06], [6.44, 2.12, 18.14], [5.46, 4.85, 18.11], [-4.98, 4.33, 18.11], [1.65, 8.2, 18.11], [-1.25, 1.04, 18.08], [4.32, 6.02, 12.28], [0.36, 1.59, 10.22], [-6.18, 5.42, 12.33], [-2.01, 3.82, 10.9]], "top_of_the_easiest_route_A": [[1.0, 1.16, 21.71], [-1.19, 4.04, 21.7], [-3.01, 7.75, 22.14], [2.37, 4.49, 21.7], [0.58, 7.6, 22.14], [6.54, 4.21, 22.14], [-4.98, 4.33, 21.5], [8.43, 3.16, 22.92], [-3.13, 3.18, 22.68], [-4.91, 6.49, 22.68], [0.74, 3.22, 22.9], [-1.25, 6.49, 22.94], [4.56, 3.31, 22.92], [2.63, 6.59, 22.68], [-1.14, 2.09, 23.43], [-3.08, 5.34, 23.52], [2.66, 2.15, 23.44], [0.7, 5.42, 23.44], [6.45, 2.12, 23.49], [4.48, 5.47, 23.52], [2.72, 8.74, 23.53], [-2.5, 2.22, 19.36], [-6.32, 5.46, 19.35], [0.31, 1.66, 19.23], [-0.45, 4.38, 19.2], [-3.35, 4.91, 19.34], [3.21, 0.94, 19.36], [2.29, 3.66, 19.22], [-1.45, 7.04, 19.39], [5.09, 3.2, 19.42], [4.21, 5.91, 19.36], [1.45, 6.53, 19.36], [8.03, 2.76, 19.42], [-0.89, 2.81, 20.39], [-4.71, 5.87, 20.61], [1.9, 2.04, 20.4], [1.16, 4.83, 20.39], [-1.69, 5.34, 20.52], [4.81, 1.48, 20.46], [3.75, 4.26, 20.56], [0.18, 7.63, 20.46], [6.7, 3.86, 20.46], [-3.79, 3.32, 20.61], [3.06, 7.09, 20.62], [0.1, 0.09, 20.56], [-4.94, 6.84, 0.06], [0.75, 3.56, 0.18], [-1.19, 6.81, 0.2], [4.52, 3.61, 0.19], [2.65, 6.91, 0.05], [8.41, 3.58, 0.19], [-3.1, 3.56, 0.05], [2.68, 9.07, 0.95], [-1.2, 2.49, 0.89], [-3.09, 5.72, 0.95], [2.66, 2.42, 0.91], [0.78, 5.79, 0.9], [6.45, 2.46, 0.88], [4.53, 5.81, 0.94], [0.73, 1.38, 1.65], [-1.15, 4.67, 1.66], [-3.06, 7.93, 1.68], [2.64, 4.65, 1.64], [0.75, 7.97, 1.67], [6.44, 4.67, 1.63], [-4.98, 4.67, 1.72], [-3.1, 5.74, 3.26], [2.64, 2.44, 3.23], [0.74, 5.75, 3.22], [6.44, 2.44, 3.22], [4.54, 5.78, 3.23], [2.63, 9.06, 3.25], [-1.19, 2.47, 3.21], [-5.01, 4.68, 4.03], [0.7, 1.38, 3.97], [-1.16, 4.67, 3.99], [-3.07, 7.93, 4.02], [2.65, 4.64, 3.94], [0.72, 7.94, 3.99], [6.44, 4.64, 3.93], [-5.04, 6.89, 4.8], [0.74, 3.56, 4.76], [-1.17, 6.82, 4.84], [4.56, 3.56, 4.74], [2.62, 6.84, 4.76], [8.34, 3.56, 4.75], [-3.08, 3.53, 4.69], [-1.18, 4.56, 6.4], [-3.1, 7.95, 6.35], [2.66, 4.66, 6.28], [0.69, 7.91, 6.33], [6.48, 4.66, 6.31], [-5.05, 4.7, 6.32], [0.6, 1.43, 6.41], [-3.17, 3.53, 6.91], [-5.07, 6.93, 7.1], [0.8, 3.62, 7.02], [-1.2, 6.82, 7.18], [4.56, 3.56, 7.01], [2.62, 6.83, 7.05], [8.3, 3.48, 7.01], [-3.14, 5.7, 7.65], [2.66, 2.53, 7.92], [0.72, 5.74, 7.91], [6.41, 2.47, 7.88], [4.52, 5.72, 7.83], [2.56, 9.04, 7.88], [-1.5, 2.77, 10.72], [0.74, 3.62, 9.33], [-1.03, 7.0, 9.54], [4.57, 3.61, 9.36], [2.51, 6.77, 9.41], [8.26, 3.65, 9.34], [-3.12, 3.57, 9.16], [-5.32, 7.09, 9.5], [-1.14, 2.49, 8.3], [-3.52, 5.75, 9.76], [2.73, 2.68, 10.25], [0.67, 5.72, 10.21], [6.45, 2.54, 10.14], [4.55, 5.72, 10.12], [2.38, 8.97, 10.19], [-1.17, 5.09, 11.5], [4.64, 1.85, 11.35], [2.32, 3.77, 12.22], [0.57, 7.83, 11.27], [6.48, 4.36, 11.44], [-5.14, 4.62, 10.41], [0.4, 1.61, 12.34], [-4.79, 5.97, 13.24], [-0.76, 2.56, 13.26], [-1.74, 5.33, 13.12], [4.78, 1.6, 13.06], [1.9, 2.22, 13.16], [1.16, 4.78, 13.17], [0.2, 7.68, 13.03], [3.77, 4.45, 13.09], [3.08, 7.14, 13.11], [0.25, 0.0, 13.16], [6.7, 3.86, 13.13], [-3.84, 3.18, 13.27], [-4.94, 4.36, 14.51], [-1.26, 0.99, 14.38], [-2.16, 3.7, 14.24], [-3.08, 6.5, 14.15], [1.74, 0.54, 14.52], [0.69, 3.28, 14.47], [-0.17, 5.99, 14.19], [3.62, 2.66, 14.39], [2.6, 5.48, 14.46], [1.63, 8.19, 14.39], [6.45, 2.09, 14.2], [5.47, 4.81, 14.41], [-3.35, 4.88, 15.57], [0.39, 1.58, 15.64], [-0.57, 4.36, 15.56], [-1.48, 7.07, 15.48], [3.34, 1.02, 15.59], [2.33, 3.78, 15.62], [1.34, 6.56, 15.59], [5.17, 3.19, 15.59], [4.2, 5.97, 15.66], [-6.27, 5.45, 15.65], [7.99, 2.67, 15.58], [-2.47, 2.11, 15.59], [-3.74, 3.22, 16.86], [0.09, -0.08, 16.87], [-0.88, 2.66, 16.83], [-1.82, 5.43, 16.76], [-4.63, 5.98, 16.85], [2.01, 2.13, 16.85], [1.04, 4.91, 16.82], [4.85, 1.56, 16.83], [3.9, 4.34, 16.87], [2.94, 7.11, 16.88], [0.11, 7.64, 16.83], [6.72, 3.76, 16.86], [-2.14, 3.81, 18.04], [1.66, 0.47, 18.07], [0.72, 3.24, 17.99], [-0.2, 6.02, 18.06], [-3.05, 6.52, 18.1], [3.61, 2.62, 18.08], [2.64, 5.43, 18.07], [6.44, 2.12, 18.14], [5.47, 4.86, 18.12], [-4.98, 4.34, 18.11], [1.66, 8.2, 18.12], [-1.25, 1.04, 18.08], [4.31, 6.03, 12.29], [0.38, 1.62, 10.21], [-6.21, 5.46, 12.33], [-2.1, 6.4, 10.8]]}, "notes_on_the_results": {"doubts": ["For O as an interstitial, at the interface: its lowest form also has Si of the clean cell over 0.7 Å from any site, as when the guest pushes an atom aside or takes its place, or the other material flexes. The relaxed hops of its routes don't pass that form, so its barriers assume equilibrium between the forms, and leaving it may take more."]}, "run_times": ["search for forms and paths on the learned potential PET-MAD (193 atoms): 14,343 s on 16 vCPUs (AMD EPYC).", "r²SCAN relaxations of forms, paths and saddles in the DFT code, 31 runs (193 atoms): 10 to 149 s each on one H100.", "force constants on the learned potential PET-MAD, from which DFT's optimiser starts, 25 runs (193 atoms): 56 to 369 s each on 8 vCPUs (AMD EPYC, Intel Xeon).", "r²SCAN relaxations of forms, paths and saddles in the DFT code, 7 runs (97 to 193 atoms): 67 to 1,235 s each on 8 vCPUs (AMD EPYC, AMD EPYC 9755, Intel Xeon).", "search for forms and paths on the learned potential PET-MAD, 20 runs (97 to 193 atoms): 2 to 5,704 s each on 8 vCPUs (AMD EPYC, Intel Xeon).", "r²SCAN single point, with a search for lower electronic states, in the DFT code, 13 runs (192 to 193 atoms): 53 to 70 s each on one H100.", "PBEsol stresses of the perfect crystal, for its lattice, in the DFT code (3 atoms): 6 s on 16 vCPUs (AMD EPYC).", "PBEsol single point, with a search for lower electronic states, in the DFT code, 3 runs (192 to 193 atoms): 28 to 39 s each on one H100.", "RPBE stresses of the perfect crystal, for its lattice, in the DFT code (3 atoms): 6 s on 16 vCPUs (AMD EPYC).", "RPBE single point, with a search for lower electronic states, in the DFT code, 3 runs (192 to 193 atoms): 28 to 35 s each on one H100.", "r²SCAN single point, with a search for lower electronic states, in the DFT code, 4 runs (96 to 97 atoms): 395 to 1,298 s each on 8 vCPUs (AMD EPYC, Intel Xeon).", "PBEsol single point, with a search for lower electronic states, in the DFT code, 3 runs (96 to 97 atoms): 288 to 506 s each on 8 vCPUs (AMD EPYC, Intel Xeon).", "RPBE single point, with a search for lower electronic states, in the DFT code, 3 runs (96 to 97 atoms): 302 to 872 s each on 8 vCPUs (AMD EPYC, AMD EPYC 9755, Intel Xeon)."]}